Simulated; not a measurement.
{"formula": "CaY3Pt4", "space_group": "Pm", "property": "orbital make-up of the electronic states", "method": {"name": "r²SCAN, with Löwdin's projections of the states", "program": "our DFT code", "known_error": "In our tests on 61 crystals, our DFT code and VASP agreed within 0.05 eV on a centre and 1 point on a share nine times in ten, but another choice of orbitals often changes a share by 10 to 60% of itself, and typically moves a centre by 0.1 eV, or by 0.3 for an early metal's d and 0.7 for a metal's p."}, "notes": ["Our DFT code projects the states on free atoms' orbitals, made orthogonal by Löwdin's method, and our own script averages over energy, so counts and shares are approximate.", "A shell's centre is the mean energy of the middle 80% of its filled states, over all its element's atoms, and its marks are the means around their 10% and 90% points. Its count includes its share of the bonds, so a formally empty shell has one too.", "Energies are from the Fermi level, and states are counted down to −12 eV, or −17 for Y 4d. A shell may have gaps between its marks, so its centre is a mean and needn't be a level. Weight in a distant band can pull a mark far out, and the centre too.", "Densities of states are of both spins, and are converged to about 5%, except beside narrow peaks and in dips. Those at the Fermi level are averaged over about 0.1 eV, so beside a steep edge they take in its tail.", "The rest of the states lies in shells that aren't named, such as most elements' outer s, or in no orbital, as between the atoms. Most metals' empty p shells aren't projected on, so their neighbours' counts and shares take in part of that weight.", "The empty d shell of Ca is projected on for the shares, and not for the counts.", "The d shells of Ca and Y are wide enough to take in part of the neighbours' states, so their weight in the filled states and at the Fermi level can be too high.", "These states are calculated without spin–orbit coupling, which would split Pt 5d."], "structure": {"cell": {"a": 5.622, "b": 4.408, "c": 7.184, "beta": 90.67}, "sites": [["Ca", "1a", 0, 0, 0], ["Y", "1a", 0.2238, 0, 0.4989], ["Y", "1b", 0.4973, 0.5, 0.137], ["Y", "1b", 0.7238, 0.5, 0.639], ["Pt", "1a", 0.509, 0, 0.8585], ["Pt", "1a", 0.703, 0, 0.364], ["Pt", "1b", 0.0122, 0.5, 0.2879], ["Pt", "1b", 0.2156, 0.5, 0.7652]], "relaxed_in": "r²SCAN", "starting_structure": "a guess, made by putting other elements into another crystal's structure, and relaxing or resizing it with learned potentials"}, "values": {"filled_shells": {"Y 4d": {"electrons_per_atom": 2.0, "centre_eV": -2.81, "lower_mark_eV": -4.9, "upper_mark_eV": -0.4}, "Pt 5d": {"electrons_per_atom": 9.1, "centre_eV": -3.29, "lower_mark_eV": -4.5, "upper_mark_eV": -2.1}}, "states_at_the_fermi_level_per_eV_per_atom": 0.51, "mean_states_per_eV_per_atom_in_ranges_from_the_fermi_level": {"−1.5 to 0 eV": 0.26, "−0.3 to 0 eV": 0.45, "0 to 0.3 eV": 0.54, "0 to 1.5 eV": 0.7}, "shares_at_the_fermi_level_percent": {"Y 4d": 50, "Pt 5d": 12, "Ca 3d": 7, "the rest": 31}, "states_at_the_fermi_level_per_eV_per_atom_of_its_element": {"Ca 3d": 0.3, "Y 4d": 0.68, "Pt 5d": 0.12}}, "ground_state": {"method": "r²SCAN", "program": "our DFT code", "energy_above_hull_meV_per_atom": 6, "magnetic_order": "none"}, "notes_on_the_results": {"notes": ["Within 1.5 eV of the Fermi level the density of states, per eV and atom and averaged over about 0.1 eV, is highest (0.91) at +1.10 eV. Within 1.5 eV of the Fermi level it is lowest (0.010) at −1.25 eV."]}, "run_times": {"this_property": ["Our DFT code, r²SCAN single point with density of states, 2 runs (8 atoms, 280 k-points, 1,620-point k-mesh for the density of states): 60 to 64 s each on 16 vCPUs (AMD EPYC).", "Of these, the runs added for the analysis of the shells (methods run: r²SCAN) used 16 vCPU-minutes.", "Of these, the runs added for the analysis of the Fermi level (methods run: r²SCAN) used 17 vCPU-minutes.", "A calculation may also rest on runs that weren't added for it."]}}